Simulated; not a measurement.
{"formula": "La10Sn3P3", "space_group": "P-62m", "property": "magnetic ground state among collinear orders", "method": {"name": "r²SCAN", "program": "dft", "known_error": "On metals with no moment on V to Ni or in an f shell in our tests, it told rightly whether a magnet has a net moment or is an antiferromagnet in 4 of 7, gave moments to 7 of 18 that have no magnetic order, and made weak magnets' moments several times too large. Its competing phases and elements may have used any of our builds. Put on one zero, their energies agreed within 0.13 meV per atom in nine of ten, but about one magnetic run in fifty ended in another state."}, "notes": ["The values leave out spin–orbit coupling."], "structure": {"cell": {"a": 9.209, "c": 6.724}, "sites": [["La", "3f", 0.2547, 0, 0], ["La", "3g", 0.7513, 0, 0.5], ["La", "4h", "1/3", "2/3", 0.2776], ["Sn", "3f", 0.6102, 0, 0], ["P", "3g", 0.3734, 0, 0.5]], "relaxed_in": "r²SCAN", "starting_structure": "a guess, made by putting other elements into a known structure and scaling its cell"}, "values": {"magnetic_order": "none", "kind_of_order_is_decided_in_this_method": true, "net_moment_μB_per_formula_unit": 0.0}, "ground_state": {"method": "r²SCAN", "program": "dft", "energy_above_hull_meV_per_atom": 123}, "notes_on_the_results": {"notes": ["No lower state came from starting with parallel or opposed spins. The relaxation ended with a net 0.44 μB in its cell of 16 atoms, which counts as only a trace, so the final run had no spin."]}}